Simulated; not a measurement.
{"property": "how strain changes a hop's barrier", "host": "fluorite-type CaF2", "formula": "CaF2", "defect": "an interstitial Pd", "symbol": "Pd_i", "charges": [0], "method": "Plane-wave PAW DFT, as the runs below name it.", "no_result": "The saddle search stopped at step 4 on a point that it couldn't confirm as either a saddle or a minimum.", "run_times": ["r²SCAN relaxation and search for lower states of the perfect supercell, in the DFT code (120 atoms): 142 s on 8 vCPUs (AMD EPYC).", "r²SCAN relaxation and search for lower states, in the DFT code (121 atoms): 218 s on 8 vCPUs (AMD EPYC 9755).", "r²SCAN relaxations and searches for lower states under strain of the perfect supercell, in the DFT code, 3 runs (120 atoms): 189 to 354 s each on 8 vCPUs (AMD EPYC).", "r²SCAN relaxations and searches for lower states under strain, in the DFT code (121 atoms): 1,617 s on 8 vCPUs (AMD EPYC 9755).", "r²SCAN saddle search and search for lower states, in the DFT code, 2 runs: 429 to 461 s each on 8 vCPUs (AMD EPYC 9755)."]}